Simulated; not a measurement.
{"material": "I4₁/amd Sn(110) on F-43m ScNiBi(110)", "family": "metals on semiconductors and insulators", "design": {"substrate": "ScNiBi", "film": "Sn", "fit": 1}, "method": "One abrupt interface between two stoichiometric slabs in vacuum, at 0 K, with the film strained to the substrate. Indices are on the axes of each space group's standard setting. Each crystal was relaxed beforehand in r²SCAN+rVV10 in VASP. The learned potential PET-MAD ranked its faces and endings, and with D3 chose the arrangement, and but for magnetic metals and some other magnets set the film's thinning and inner displacements and each slab's far face, which DFT holds as they are. r²SCAN+rVV10 in our DFT code (PAW, 480 eV, dipole correction) relaxed up to 6 Å on each side of the interface, and the same atoms of each slab alone, for up to three pairs of endings. The values are those of the pair with the highest work of separation less the cost of its two cuts, which is the potential's less what the bare slabs gain in DFT. Band edges are those of the unstrained bulk crystals in HSE06, plus any spin–orbit shift from r²SCAN in VASP, lined up by the atoms' potentials in each slab's middle, and followed to the interface along any field there.", "check_against_measurements": {"summary": "The barriers were compared with published measurements on 249 pairs, whatever face was measured and with a pair's two barriers related by its measured gap, and were 0.45 eV off for electrons and 0.53 for holes (root mean square), with the largest misses on wide gaps. Their differences between two substrates under one metal beat predicting none, though for electrons only narrowly without the gaps of over 5 eV, but those between two metals on one substrate didn't: they were 0.44 eV off against 0.38, though 70% of those measured at 0.2 eV or more had the right sign. The works were compared with those of 62 pairs, mostly from liquid drops on ceramics or glass and then raised by 28% (the median by which the solid metals' calculated surface energies exceed their liquids' measured surface tensions), and were 0.76 J/m² too high on average, most of all on nitrides, SiC and diamond, and their differences were worse than predicting none (1.04 against 0.54 J/m²). The dipole is unchecked. Where two metals' barriers were calculated to differ by 0.65 eV or more, the measured difference was typically a third of that, so a ranking of metals is the calculation's, and may not hold in real contacts. The 25 electron barriers that were calculated at 0.6 eV or less, with 1.5 eV or more for holes, were 0.5 eV too low on average. About a fifth of the library was added after this comparison: most of its magnets, ordered alloys and semimetals, every crystal of over 24 atoms, and those with Pr, Nd or a noble gas. Eleven electron barriers with those metals, seven of them Cr's, were then 0.77 eV off, or 0.43 without Cr on BN, which was 2.2 eV too low. Three more were stopped unfinished.", "properties": {"electron barrier": {"bar": "missed, with an error in a change of substrate of 0.63 eV, against a bar of 0.40 and 1.31 for predicting no change", "least_change_taken_as_resolved": "0.65 eV"}, "hole barrier": {"bar": "missed, with an error in a change of substrate of 0.80 eV, against a bar of 0.40 and 1.71 for predicting no change", "least_change_taken_as_resolved": "0.8 eV"}}, "failed": {"a barrier's change between two metals on one substrate": "an error of 0.44 eV, against a bar of 0.40 and 0.38 for predicting no change", "work of separation": "an error in a change of 1.04 J/m², against a bar of 0.45 and 0.54 for predicting no change"}}, "known_limit": "Against measurements of liquid metals on crystals with a gap, this method's works of separation did worse than predicting no change. They are those of ideal, clean faces, and can be many times the measured ones, above all on diamond, SiC and nitrides. Our DFT code often warns that a k-mesh, which is shifted off Γ, lacks the crystal's symmetry. For 107 bulk crystals with that warning, the HSE06 gaps were within 0.1 eV of VASP's. Its effect on the slabs is untested.", "warnings": ["Spin–orbit coupling may close or invert ScNiBi's gap, which these edges don't allow for, so they may be out by a few tenths of an eV.", "Nothing tests how far the two crystals would react in time, or whether this interface could be grown. Other faces, endings or oxygen contents can give very different values."], "caution": "Some of these results are doubtful; see the notes after them.", "substrate": {"formula": "ScNiBi", "space_group": "F-43m", "lattice_lengths_A": [6.195, 6.195, 6.195], "face": "(110)", "cells_in_the_ending": 1, "outer_planes_before_relaxing": "ScNiBi, ScNiBi at 2.2 Å", "on_the_relaxed_bare_face": "each element's outermost atom lies at a depth of 0.0 Å for Bi, 0.4 Å for Sc and 0.4 Å for Ni", "hse06_gap_eV": 0.2, "r2scan_rvv10_gap_without_spin_orbit_coupling_eV": 0.26, "spin_orbit_coupling_included": true, "bare_ionisation_energy_eV": 3.84, "bare_electron_affinity_eV": 3.63}, "film": {"formula": "Sn", "space_group": "I4_1/amd", "lattice_lengths_A": [5.836, 5.836, 3.185], "face": "(110)", "cells_in_the_ending": 1, "outer_planes_before_relaxing": "Sn, Sn at 2.1 Å", "note": "The lattice lengths are the unstrained crystal's, and the bare levels the strained film's.", "bare_work_function_eV": 4.34}, "fit": "4 cells of Sn(110) on 2 of ScNiBi(110), with [1-1-1] along [1-10], in 54.3 Å² and 90 atoms; the film is strained by +4.3% and −1.1% in the plane and −0.9% along its normal", "values": {"electron_barrier_eV": 0.22, "hole_barrier_eV": -0.02, "work_of_separation_J_per_m2": 1.7, "shortest_distance_across_A": 2.53, "interface_dipole_eV": 0.49}, "standard_errors": {"electron_barrier_eV": 0.2, "hole_barrier_eV": 0.2, "interface_dipole_eV": 0.2}, "definitions": {"electron_barrier_eV": "The substrate's conduction edge less the Fermi level.", "hole_barrier_eV": "The Fermi level less the substrate's valence edge.", "work_of_separation_J_per_m2": "The energy to part the interface into two relaxed slabs, with the film still strained.", "shortest_distance_across_A": "The shortest distance between an atom of the substrate and one of the film.", "interface_dipole_eV": "How far joining raises the film's levels against the substrate's, from where a common vacuum level puts them.", "standard_errors": "Rough allowances for tied endings, a field in a slab, charge in r²SCAN's bands or a semimetal's gap on the k-mesh. They aren't statistical, and leave out the method's own error."}, "search": ["the learned potential PET-MAD, with D3's dispersion, relaxed 32 placings, and has a work of separation of 1.68 J/m² for this one", "ScNiBi ends, before relaxing and in one cell of its face, in ScNiBi, ScNiBi at 2.2 Å", "Sn ends, before relaxing and in one cell of its face, in Sn, Sn at 2.1 Å"], "other_endings": [], "bonding": "shortest distance across 2.53 Å (Sn–Ni, the film's atom first); contacts within 1.17 times their covalent radii and 0.7 Å of both atoms' shortest: Sn–Ni 5.5 per nm² at 2.53–2.93 Å, Sn–Bi 3.7 per nm² at 2.97–3.09 Å, Sn–Sc 9.2 per nm² at 3.01–3.22 Å", "structure": {"cell_A": [[4.381, 0.0, 0.0], [0.0, 12.39, 0.0], [0.0, 0.0, 48.0]], "symbols": "Sc Ni Bi Sc Ni Bi Sc Ni Bi Sc Ni Bi Sc Ni Bi Sc Ni Bi Sc Ni Bi Sc Ni Bi Sc Ni Bi Sc Ni Bi Sc Ni Bi Sc Ni Bi Sc Ni Bi Sc Ni Bi Sc Ni Bi Sc Ni Bi Sc Ni Bi Sc Ni Bi Sc Ni Bi Sc Ni Bi Sc Ni Bi Sc Ni Bi Sn Sn Sn Sn Sn Sn Sn Sn Sn Sn Sn Sn Sn Sn Sn Sn Sn Sn Sn Sn Sn Sn Sn Sn", "substrate_atoms": 66, "positions_from_the_learned_potential_A": [[4.38, 0.11, 7.02], [2.19, 1.65, 7.09], [0.0, 3.16, 6.72], [2.19, 3.09, 9.04], [0.0, 4.64, 9.08], [2.19, 12.37, 9.12], [0.0, 0.0, 11.29], [2.19, 1.55, 11.29], [0.0, 3.1, 11.27], [2.19, 3.1, 13.46], [0.0, 4.65, 13.46], [2.19, 0.0, 13.46], [4.38, 0.0, 15.65], [2.19, 1.55, 15.65], [0.0, 3.1, 15.65], [2.19, 3.1, 17.84], [4.38, 4.65, 17.84], [2.19, 0.0, 17.84], [0.0, 0.0, 20.03], [2.19, 1.55, 20.03], [4.38, 3.1, 20.03], [2.19, 3.1, 22.22], [0.0, 4.65, 22.22], [2.19, 0.0, 22.22], [0.01, 12.38, 24.41], [2.2, 1.54, 24.4], [0.01, 3.09, 24.38], [2.22, 3.1, 26.54], [4.36, 4.65, 26.54], [2.22, 0.02, 26.62], [0.09, 12.36, 28.81], [2.26, 1.6, 28.86], [0.07, 3.08, 28.71], [4.38, 6.3, 7.02], [2.19, 7.84, 7.09], [0.0, 9.36, 6.72], [2.19, 9.29, 9.04], [0.0, 10.83, 9.08], [2.19, 6.18, 9.12], [0.0, 6.2, 11.29], [2.19, 7.75, 11.29], [0.0, 9.29, 11.27], [2.19, 9.29, 13.46], [0.0, 10.84, 13.46], [2.19, 6.2, 13.46], [4.38, 6.2, 15.65], [2.19, 7.74, 15.65], [0.0, 9.29, 15.65], [2.19, 9.29, 17.84], [4.38, 10.84, 17.84], [2.19, 6.2, 17.84], [0.0, 6.2, 20.03], [2.19, 7.74, 20.03], [4.38, 9.29, 20.03], [2.19, 9.29, 22.22], [0.0, 10.84, 22.22], [2.19, 6.2, 22.22], [4.37, 6.2, 24.39], [2.18, 7.75, 24.39], [4.37, 9.3, 24.4], [2.16, 9.3, 26.59], [0.02, 10.85, 26.59], [2.16, 6.18, 26.57], [4.27, 6.12, 28.84], [2.11, 7.66, 28.71], [4.32, 9.18, 28.74], [0.15, 3.39, 41.28], [2.34, 3.38, 39.29], [0.69, 1.84, 37.23], [1.78, 5.15, 35.11], [0.26, 3.17, 33.08], [2.44, 3.58, 31.05], [3.44, 6.49, 41.28], [1.25, 6.48, 39.29], [3.98, 4.94, 37.23], [0.64, 8.29, 35.12], [4.07, 6.26, 32.96], [1.94, 6.67, 31.02], [2.34, 9.59, 41.28], [0.15, 9.58, 39.29], [2.88, 8.04, 37.23], [3.84, 11.15, 35.01], [2.48, 9.15, 32.92], [0.21, 10.6, 31.35], [1.25, 0.29, 41.28], [3.44, 0.29, 39.29], [1.79, 11.13, 37.23], [2.93, 2.37, 35.31], [1.55, 0.39, 33.69], [2.39, 0.23, 30.97]], "relaxed_positions_A": [[4.38, 0.11, 7.02], [2.19, 1.65, 7.09], [0.0, 3.16, 6.72], [2.19, 3.09, 9.04], [0.0, 4.64, 9.08], [2.19, 12.37, 9.12], [0.0, 0.0, 11.29], [2.19, 1.55, 11.29], [0.0, 3.1, 11.27], [2.19, 3.1, 13.46], [0.0, 4.65, 13.46], [2.19, 0.0, 13.46], [4.38, 0.0, 15.65], [2.19, 1.55, 15.65], [0.0, 3.1, 15.65], [2.19, 3.1, 17.84], [4.38, 4.65, 17.84], [2.19, 0.0, 17.84], [0.0, 0.0, 20.03], [2.19, 1.55, 20.03], [4.38, 3.1, 20.03], [2.19, 3.1, 22.22], [0.0, 4.65, 22.22], [2.19, 0.0, 22.22], [0.01, 12.4, 24.42], [2.2, 1.54, 24.41], [0.01, 3.1, 24.39], [2.21, 3.1, 26.56], [4.36, 4.65, 26.56], [2.21, 0.02, 26.63], [0.07, 12.38, 28.82], [2.25, 1.58, 28.88], [0.06, 3.11, 28.73], [4.38, 6.3, 7.02], [2.19, 7.84, 7.09], [0.0, 9.36, 6.72], [2.19, 9.29, 9.04], [0.0, 10.83, 9.08], [2.19, 6.18, 9.12], [0.0, 6.2, 11.29], [2.19, 7.75, 11.29], [0.0, 9.29, 11.27], [2.19, 9.29, 13.46], [0.0, 10.84, 13.46], [2.19, 6.2, 13.46], [4.38, 6.2, 15.65], [2.19, 7.74, 15.65], [0.0, 9.29, 15.65], [2.19, 9.29, 17.84], [4.38, 10.84, 17.84], [2.19, 6.2, 17.84], [0.0, 6.2, 20.03], [2.19, 7.74, 20.03], [4.38, 9.29, 20.03], [2.19, 9.29, 22.22], [0.0, 10.84, 22.22], [2.19, 6.2, 22.22], [4.37, 6.21, 24.4], [2.18, 7.75, 24.4], [4.37, 9.3, 24.41], [2.16, 9.3, 26.6], [0.01, 10.87, 26.61], [2.15, 6.18, 26.57], [4.27, 6.15, 28.82], [2.11, 7.66, 28.71], [4.32, 9.2, 28.73], [0.18, 3.44, 41.35], [2.37, 3.43, 39.35], [0.72, 1.89, 37.3], [1.8, 5.09, 35.16], [0.27, 3.16, 33.17], [2.46, 3.52, 31.06], [3.47, 6.54, 41.35], [1.28, 6.53, 39.35], [4.01, 4.99, 37.3], [0.68, 8.23, 35.19], [4.07, 6.25, 32.95], [1.94, 6.61, 31.0], [2.37, 9.64, 41.35], [0.18, 9.63, 39.35], [2.91, 8.09, 37.3], [3.9, 11.12, 35.07], [2.52, 9.12, 32.99], [0.21, 10.57, 31.35], [1.28, 0.35, 41.35], [3.47, 0.34, 39.35], [1.82, 11.18, 37.3], [2.96, 2.32, 35.39], [1.57, 0.39, 33.72], [2.37, 0.17, 30.98]], "largest_force_eV_per_A": 0.023}, "notes_on_the_results": {"warnings": ["The Fermi level has reached r²SCAN's own valence band, whose carriers hold it back, so the barriers are less sure. The edges are read just behind the relaxed atoms.", "A negative barrier's size isn't reliable, since the edges were corrected after the charge had settled, and the k-mesh misses the band's extremum. It means that there is little or no barrier, and that the other is about the gap.", "Alone, the slab of Sn has rearranged, moving an atom of Sn by 2.0 Å. Its bare levels are that slab's, and the work is measured against it.", "In the joined cell, through much of the slab of Sn, some distances between neighbours have changed by about 0.4 Å beyond any strain, so it may no longer have the structure that is named."]}, "run_times": ["structure search with the learned potential PET-MAD and D3 (90 atoms): 117 s on 16 vCPUs (AMD EPYC).", "r²SCAN+rVV10 potentials and edges of a bulk crystal in our DFT code (3 atoms): 10 s on 16 vCPUs (AMD EPYC).", "HSE06 band edges of a bulk crystal in our DFT code (3 atoms): 7 s on 16 vCPUs (AMD EPYC).", "r²SCAN+rVV10 relaxation of a slab in our DFT code, 3 runs (24 to 90 atoms): 53 to 340 s each on 16 vCPUs (AMD EPYC, Intel Xeon).", "r²SCAN+rVV10 single point of a slab in our DFT code (90 atoms): 165 s on 60 vCPUs (AMD EPYC).", "r²SCAN+rVV10 single point of a slab in our DFT code, 2 runs (24 to 66 atoms): 113 to 261 s each on 16 vCPUs (Intel Xeon)."]}